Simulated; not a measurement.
{"property": "how strain changes a point defect's energies", "host": "4H-SiC", "formula": "SiC", "defect": "O on a site of C paired with P on a site of Si", "symbol": "O_C–P_Si", "method": "Plane-wave PAW DFT, in a supercell of 400 sites with one k-point at Γ, Gaussian smearing of 0.01 eV and no symmetry, at 0 K and without vibrations, dispersion or spin–orbit coupling. Each charge starts from its own lowest site, structure and spin, which a search of many sites, rebonded shapes and random moves had found in r²SCAN and HSE06, without strain and with an older build. HSE06 relaxed the atoms to 0.005 eV/Å without strain, and to 0.01 at each strain of the series. DD-r²SCAN and r²SCAN each moved the atoms again, without strain. Each method has its own lattice and elastic constants, and its cutoff's middle is 510 eV in HSE06, 570 eV in DD-r²SCAN and 570 eV in r²SCAN. DD-r²SCAN is a dielectric-dependent global hybrid on r²SCAN, whose 15.1% of exact exchange is the inverse of r²SCAN's optical permittivity. G₀W₀ gives only the slope of the host's gap, on r²SCAN's orbitals and lattice and among 6×6×2 k-points. Each relaxed cell was searched for lower electronic states, with an open shell's net spin held. A strained one starts from the unstrained structure and magnetic order, so another form may come lower under strain. Dipoles come from the stress less the perfect supercell's, averaged over the defect's own symmetry. Charged formation energies have Kumagai and Oba's correction, with r²SCAN's static permittivity and its slope in the strain. Their dipoles take the band edge's own slope, in place of the program's estimated offset.", "known_error": "Against measurements, and as a share of their mean size, HSE06 missed the volumes of 12 dopants in Si, Ge, GaAs and diamond by 20% on average, the pressure shifts of 16 levels in Si, Ge, GaAs and InP by 19%, and the traceless dipoles of 6 defects in Si and diamond by 26%, with every clear sign right. Most of those levels' shifts are largely the band's own. No other host was checked, and so no oxide or nitride.", "definitions": "Strain and stress are positive in tension. The conventional cell's a lies along x and its b in the plane of x and y, and tensors are listed as xx, yy, zz, yz, xz and xy. The elastic dipole is minus the formation energy's slope in the strain, with the atoms' chemical potentials fixed. The relaxation volume is that energy's slope in the pressure, where 1 Å³ is 6.24 meV/GPa. It's the crystal's change of volume at a fixed number of sites. An atom's listed neighbours are only its nearest, and may leave out bonds that are over about a tenth longer. A charged defect's values depend on where its electrons go, and have the Fermi level tied to the valence band's top unless they name the conduction band. Where a strain splits either edge, dipoles and slopes take its mean, while the series takes the highest valence state and the lowest conduction one. Under biaxial strain the crystal is a film on the named plane with a free face, and under uniaxial stress a bar along the named direction with free sides, both by linear elasticity. Slopes are for the printed orientation under each equivalent plane or direction. The series takes at each sign the one that lowers the energy most, as if the defect could turn. Each charge is oriented and turned by itself, so the difference of two charges' printed slopes needn't be a level's. The values hold only for the printed form and its copies under the host's symmetry. Any form on an unlike site or along an unlike bond (basal instead of along c, or the reverse) wasn't strained, though it can lie close in energy and have slopes of the other sign.", "notes": ["At the charge +3: In the search this pair lay above its separated parts at every Fermi level, so it isn't bound, and would last only while they can't move."], "host_crystal": {"space_group": "P6_3mc", "a_b_c_Å": {"HSE06": [3.073, 3.073, 10.056], "DD-r²SCAN": [3.069, 3.069, 10.048], "r²SCAN": [3.078, 3.078, 10.077]}, "volume_per_atom_Å3": {"HSE06": 10.28, "DD-r²SCAN": 10.25, "r²SCAN": 10.33}, "bulk_modulus_GPa": {"HSE06": 232, "DD-r²SCAN": 235, "r²SCAN": 227}, "elastic_constants_in_HSE06_GPa": {"C11": 528, "C12": 115, "C13": 57, "C33": 577, "C44": 171, "C66": 207}, "band_gap_eV": {"HSE06": 3.15, "DD-r²SCAN": 3.51, "r²SCAN": 2.61}, "gap_under_pressure_meV_per_GPa": {"HSE06": 2.3, "DD-r²SCAN": 3.0, "r²SCAN": 2.3, "G₀W₀": 4.4}, "dipole_to_add_per_unit_charge_for_the_conduction_band_in_HSE06_eV": [-2.6, -2.6, 6.8, 0.0, 0.0, 0.0]}, "states": [{"charge": 3, "net_spin_μB": 0, "structure_in_HSE06": {"point_group_within_0.1_Å": "m", "in_words": "One O has 3 Si at 1.88 to 1.90 Å, and lies 0.25 Å from a site of C, which in the perfect crystal has 4 neighbours at a mean 1.88 Å. One P has 3 C at 1.72 Å, and lies 0.38 Å from a site of Si, which in the perfect crystal has 4 neighbours at a mean 1.88 Å.", "nearest_atoms_Å": ["O -1.03 0.59 -0.42", "P 1.03 -0.59 0.42", "C 0.72 -2.12 -0.31", "C 2.20 0.43 -0.31", "C 0.73 -0.42 2.11", "Si -2.45 -0.41 0.29", "Si -0.86 2.33 0.29", "Si -0.86 0.50 -2.31"]}, "Bader_charges_and_volumes_in_HSE06": "O -1.67 e and 12.8 Å³; P +2.57 e and 7.1 Å³; the perfect host's C -2.87 e and 16.3 Å³; the perfect host's Si +2.87 e and 4.3 Å³", "elastic_dipole_eV": {"HSE06": [6.9, 1.7, -14.4, -1.9, 3.3, -4.4], "DD-r²SCAN": [7.0, 1.6, -14.6, -2.0, 3.5, -4.7], "r²SCAN": [7.8, 2.6, -13.7, -1.9, 3.4, -4.5]}, "relaxation_volume_Å3": {"HSE06": -1.4, "DD-r²SCAN": -1.4, "r²SCAN": -0.8}, "relaxation_volume_with_the_Fermi_level_at_the_conduction_band_Å3": {"HSE06": -0.3, "DD-r²SCAN": 0.0, "r²SCAN": 0.3}, "slopes_of_the_formation_energy": {"meV_per_%_of_biaxial_strain": {"(0 0 1)": {"HSE06": -115, "DD-r²SCAN": -113, "r²SCAN": -128}}, "meV_per_%_of_strain_under_uniaxial_stress": {"[1 0 0], [0 1 0]": {"HSE06": -76, "DD-r²SCAN": -78, "r²SCAN": -82}, "[1 1 0]": {"HSE06": 17, "DD-r²SCAN": 20, "r²SCAN": 11}}}}, {"charge": 2, "net_spin_μB": 1, "structure_in_HSE06": {"point_group_within_0.04_Å": "m", "in_words": "One O has 3 Si at 1.83 to 1.84 Å, and lies 0.44 Å from a site of C, which in the perfect crystal has 4 neighbours at a mean 1.88 Å. One P has 3 C at 1.78 Å, and lies 0.30 Å from a site of Si, which in the perfect crystal has 4 neighbours at a mean 1.88 Å. The largest moments, in μB, are 0.44 on P.", "nearest_atoms_Å": ["O -1.06 0.61 -0.45", "P 1.06 -0.61 0.45", "C 0.87 -2.24 -0.25", "C 2.38 0.37 -0.25", "C 0.88 -0.51 2.21", "Si -2.35 -0.46 0.32", "Si -0.78 0.45 -2.25", "Si -0.77 2.26 0.32"]}, "Bader_charges_and_volumes_in_HSE06": "O -1.71 e and 12.4 Å³; P +2.00 e and 9.4 Å³", "elastic_dipole_eV": {"HSE06": [8.9, 1.3, -11.3, -2.9, 5.0, -6.6], "DD-r²SCAN": [9.0, 1.1, -11.5, -3.0, 5.2, -6.9], "r²SCAN": [9.3, 1.7, -10.8, -2.9, 5.0, -6.6]}, "relaxation_volume_Å3": {"HSE06": -0.3, "DD-r²SCAN": -0.3, "r²SCAN": 0.0}, "relaxation_volume_with_the_Fermi_level_at_the_conduction_band_Å3": {"HSE06": 0.4, "DD-r²SCAN": 0.6, "r²SCAN": 0.7}, "slopes_of_the_formation_energy": {"meV_per_%_of_biaxial_strain": {"(0 0 1)": {"HSE06": -124, "DD-r²SCAN": -122, "r²SCAN": -130}}, "meV_per_%_of_strain_under_uniaxial_stress": {"[1 0 0], [0 1 0]": {"HSE06": -95, "DD-r²SCAN": -96, "r²SCAN": -98}, "[1 1 0]": {"HSE06": 43, "DD-r²SCAN": 47, "r²SCAN": 40}}}}, {"charge": 1, "net_spin_μB": 0, "structure_in_HSE06": {"point_group_within_0.1_Å": "m", "in_words": "One O has 3 Si at 1.78 to 1.81 Å, and lies 0.67 Å from a site of C, which in the perfect crystal has 4 neighbours at a mean 1.88 Å. One P has 3 C at 1.83 to 1.85 Å, and lies on a site of Si, which in the perfect crystal has 4 neighbours at a mean 1.88 Å.", "nearest_atoms_Å": ["O -1.08 0.62 -0.48", "P 1.08 -0.62 0.48", "Si -0.64 0.37 -2.19", "Si -2.18 -0.54 0.37", "Si -0.62 2.16 0.37", "C 1.07 -0.62 2.31", "C 1.05 -2.35 -0.17", "C 2.56 0.27 -0.17"]}, "Bader_charges_and_volumes_in_HSE06": "O -1.75 e and 11.8 Å³; P +1.47 e and 11.3 Å³", "elastic_dipole_eV": {"HSE06": [9.6, 0.3, -7.4, -3.8, 6.7, -8.0], "DD-r²SCAN": [9.9, 0.3, -7.4, -4.0, 6.9, -8.3], "r²SCAN": [10.0, 0.7, -7.0, -3.8, 6.6, -8.0]}, "relaxation_volume_Å3": {"HSE06": 0.5, "DD-r²SCAN": 0.6, "r²SCAN": 0.9}, "relaxation_volume_with_the_Fermi_level_at_the_conduction_band_Å3": {"HSE06": 0.9, "DD-r²SCAN": 1.1, "r²SCAN": 1.2}, "slopes_of_the_formation_energy": {"meV_per_%_of_biaxial_strain": {"(0 0 1)": {"HSE06": -114, "DD-r²SCAN": -116, "r²SCAN": -120}}, "meV_per_%_of_strain_under_uniaxial_stress": {"[1 0 0], [0 1 0]": {"HSE06": -101, "DD-r²SCAN": -104, "r²SCAN": -104}, "[1 1 0]": {"HSE06": 67, "DD-r²SCAN": 69, "r²SCAN": 63}}}}], "levels": [{"transition": "(+3/+2)", "notes": ["In r²SCAN it lies outside the gap."], "above_the_valence_band_eV": {"HSE06": 0.21, "DD-r²SCAN": 0.27, "r²SCAN": -0.14}, "growth_of_its_distance_from_the_valence_band_meV_per_GPa": {"HSE06": 7, "DD-r²SCAN": 7, "r²SCAN": 5}, "growth_of_its_distance_from_the_conduction_band_meV_per_GPa": {"HSE06": -5, "DD-r²SCAN": -4, "r²SCAN": -3}}, {"transition": "(+2/+1)", "above_the_valence_band_eV": {"HSE06": 0.9, "DD-r²SCAN": 1.1, "r²SCAN": 0.59}, "growth_of_its_distance_from_the_valence_band_meV_per_GPa": {"HSE06": 5, "DD-r²SCAN": 6, "r²SCAN": 5}, "growth_of_its_distance_from_the_conduction_band_meV_per_GPa": {"HSE06": -3, "DD-r²SCAN": -3, "r²SCAN": -3}}], "agreement_of_the_methods": "Each of the defect's volumes and slopes has 3 methods. Of the 16 that aren't close to zero, they agree on every sign, and their range is a median 13% of the largest size. They agree on the order of the charges' volumes.", "series_in_HSE06": {"hydrostatic_pressure": {"volume_change_%": [-1.5, 0.0, 1.5], "pressure_GPa": [3.6, 0.0, -3.38], "band_gap_eV": [3.153, 3.146, 3.138], "charge_+3": {"change_in_formation_energy_meV": [-30, 0, 27], "the_same_at_the_conduction_band_meV": [-9, 0, 3], "mean_distance_from_O_to_its_3_nearest_Si_Å": [1.88, 1.885, 1.89], "mean_distance_from_P_to_its_3_nearest_C_Å": [1.717, 1.723, 1.729]}, "charge_+2": {"change_in_formation_energy_meV": [-6, 0, 6], "the_same_at_the_conduction_band_meV": [8, 0, -10], "mean_distance_from_O_to_its_3_nearest_Si_Å": [1.83, 1.838, 1.847], "mean_distance_from_P_to_its_3_nearest_C_Å": [1.773, 1.78, 1.788]}, "charge_+1": {"change_in_formation_energy_meV": [12, 0, -13], "the_same_at_the_conduction_band_meV": [19, 0, -21], "mean_distance_from_O_to_its_3_nearest_Si_Å": [1.792, 1.801, 1.81], "mean_distance_from_P_to_its_3_nearest_C_Å": [1.832, 1.841, 1.85]}, "(+3/+2)_above_the_valence_band_eV": [0.236, 0.212, 0.191], "(+2/+1)_above_the_valence_band_eV": [0.92, 0.903, 0.884]}, "biaxial_strain_on_(0 0 1)": {"strain_%": [-2.0, -1.0, 0.0, 1.0, 2.0], "stress_GPa": [-13.7, -6.58, 0.0, 6.06, 11.62], "volume_change_per_unit_strain": 1.8, "band_gap_eV": [2.986, 3.073, 3.146, 3.145, 3.042], "rise_of_the_valence_top_beyond_its_mean_slope_meV": [13, 3, 0, 64, 161], "charge_+3": {"change_in_formation_energy_meV": [231, 116, 0, 62, 205], "the_same_at_the_conduction_band_meV": [-250, -103, 0, 58, -108], "mean_distance_from_O_to_its_3_nearest_Si_Å": [1.895, 1.886, 1.885, 1.886, 1.889], "mean_distance_from_P_to_its_3_nearest_C_Å": [1.714, 1.718, 1.723, 1.728, 1.734]}, "charge_+2": {"change_in_formation_energy_meV": [250, 125, 0, -4, 46], "the_same_at_the_conduction_band_meV": [-70, -21, 0, -7, -162], "mean_distance_from_O_to_its_3_nearest_Si_Å": [1.823, 1.831, 1.838, 1.846, 1.854], "mean_distance_from_P_to_its_3_nearest_C_Å": [1.764, 1.772, 1.78, 1.788, 1.796]}, "charge_+1": {"change_in_formation_energy_meV": [201, 108, 0, -59, -97], "the_same_at_the_conduction_band_meV": [41, 35, 0, -60, -201], "mean_distance_from_O_to_its_3_nearest_Si_Å": [1.784, 1.792, 1.801, 1.81, 1.819], "mean_distance_from_P_to_its_3_nearest_C_Å": [1.822, 1.832, 1.841, 1.851, 1.86]}, "(+3/+2)_above_the_valence_band_eV": [0.231, 0.221, 0.212, 0.146, 0.053], "(+2/+1)_above_the_valence_band_eV": [0.854, 0.886, 0.903, 0.848, 0.76]}, "uniaxial_stress_along_[1 0 0]_unless_another_is_named": {"strain_%": [-1.0, 0.0, 1.0], "stress_GPa": [-5.12, 0.0, 4.87], "volume_change_per_unit_strain": 0.71, "band_gap_eV": [3.04, 3.146, 3.069], "rise_of_the_valence_top_beyond_its_mean_slope_meV": [55, 0, 50], "charge_+3": {"direction": ["[1 1 0]", null, "[1 0 0]"], "change_in_formation_energy_meV": [145, 0, 64], "the_same_at_the_conduction_band_meV": [-173, 0, -167], "mean_distance_from_O_to_its_3_nearest_Si_Å": [1.876, 1.885, 1.881], "mean_distance_from_P_to_its_3_nearest_C_Å": [1.718, 1.723, 1.724]}, "charge_+2": {"direction": ["[1 1 0]", null, "[1 0 0]"], "change_in_formation_energy_meV": [64, 0, -1], "the_same_at_the_conduction_band_meV": [-148, 0, -155], "mean_distance_from_O_to_its_3_nearest_Si_Å": [1.831, 1.838, 1.839], "mean_distance_from_P_to_its_3_nearest_C_Å": [1.775, 1.78, 1.783]}, "charge_+1": {"direction": ["[1 1 0]", null, "[1 0 0]"], "change_in_formation_energy_meV": [-15, 0, -60], "the_same_at_the_conduction_band_meV": [-121, 0, -137], "mean_distance_from_O_to_its_3_nearest_Si_Å": [1.794, 1.801, 1.803], "mean_distance_from_P_to_its_3_nearest_C_Å": [1.835, 1.841, 1.844]}, "(+3/+2)_above_the_valence_band_eV": [0.131, 0.212, 0.146], "(+2/+1)_above_the_valence_band_eV": [0.823, 0.903, 0.844]}}, "run_times": ["HSE06 relaxation and search for lower states of the perfect supercell, in the DFT code (400 atoms): 40 s on one H200.", "HSE06 relaxation and search for lower states, in the DFT code, 3 runs (400 atoms): 36 to 42 s each on one H200.", "HSE06 relaxations and searches for lower states under strain of the perfect supercell, in the DFT code, 2 runs (400 atoms): 72 to 78 s each on one H200.", "HSE06 relaxations and searches for lower states under strain of the perfect supercell, in the DFT code, 2 runs (400 atoms): 73 to 140 s each on one H100.", "HSE06 relaxations and searches for lower states under strain, in the DFT code, 3 runs (400 atoms): 229 to 291 s each on one H200.", "DD-r²SCAN relaxation and search for lower states of the perfect supercell, in the DFT code (400 atoms): 55 s on one H200.", "DD-r²SCAN relaxation and search for lower states, in the DFT code, 3 runs (400 atoms): 51 to 57 s each on one H200.", "r²SCAN relaxation and search for lower states of the perfect supercell, in the DFT code (400 atoms): 135 s on 16 vCPUs (AMD EPYC).", "r²SCAN relaxation and search for lower states, in the DFT code, 3 runs (400 atoms): 136 to 395 s each on 16 vCPUs (AMD EPYC, Intel Xeon)."]}